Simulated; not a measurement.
{"material": "I-4 Cu₂ZnSnS₄(100) on P-31m SrSb₂O₆(10-12)", "family": "junctions of semiconductors and insulators", "design": {"substrate": "SrSb2O6", "film": "Cu2ZnSnS4", "fit": 1}, "method": "One abrupt interface between two stoichiometric slabs in vacuum, at 0 K, with the film strained to the substrate. Indices are on the axes of each space group's standard setting. Each crystal was relaxed beforehand in r²SCAN+rVV10 in VASP. The learned potential PET-MAD ranked its faces and endings, and with D3 chose the arrangement, and but for magnetic metals and some other magnets set the film's thinning and inner displacements and each slab's far face, which DFT holds as they are. r²SCAN+rVV10 in our DFT code (PAW, 480 eV, dipole correction) relaxed up to 6 Å on each side of the interface, and the same atoms of each slab alone, for up to three pairs of endings. The values are those of the pair with the highest work of separation less the cost of its two cuts, which is the potential's less what the bare slabs gain in DFT. Band edges are those of the unstrained bulk crystals in HSE06, plus any spin–orbit shift from r²SCAN in VASP, lined up by the atoms' potentials in each slab's middle, and followed to the interface along any field there.", "check_against_measurements": {"summary": "The valence offsets were compared with published measurements on 103 pairs, whatever face was measured, and the conduction offsets on 40, many of them derived from measured gaps. They were 0.91 and 0.93 eV off (root mean square). Half of the valence offsets were within 0.38 eV, but 19 missed by over 1 eV, and the worst by 3.9 eV. Sorted afterwards, those with a face that is said to be made neutral by a partly filled plane, or with a warning of a field, did no better than predicting no change, and those with a gap of over 6 eV were about 1.2 eV off. The work and the dipole are unchecked. About a fifth of the library was added after this comparison: most of its magnets, ordered alloys and semimetals, every crystal of over 24 atoms, and those with Pr, Nd or a noble gas.", "properties": {"valence offset": {"bar": "missed, with a mean error in a change of 0.92 eV, against a bar of 0.35 and 1.76 for predicting no change", "least_change_taken_as_resolved": "0.95 eV"}, "conduction offset": {"bar": "missed, with a mean error in a change of 0.70 eV, against a bar of 0.35 and 1.42 for predicting no change", "least_change_taken_as_resolved": "0.95 eV"}}}, "warnings": ["Nothing tests how far the two crystals would react in time, or whether this interface could be grown. Other faces, endings or oxygen contents can give very different values."], "caution": "Some of these results are doubtful; see the notes after them.", "substrate": {"formula": "SrSb2O6", "space_group": "P-31m", "lattice_lengths_A": [5.286, 5.286, 5.347], "face": "(10-12)", "cells_in_the_ending": 1, "outer_planes_before_relaxing": "SbO, O at 0.5 Å, SrO₂ at 1.0 Å, SbO at 1.6 Å", "on_the_relaxed_bare_face": "each element's outermost atom lies at a depth of 0.0 Å for O, 0.7 Å for Sb and 1.1 Å for Sr", "hse06_gap_eV": 4.86, "r2scan_rvv10_gap_without_spin_orbit_coupling_eV": 3.7, "spin_orbit_coupling_included": true, "bare_ionisation_energy_eV": 8.81, "bare_electron_affinity_eV": 3.95}, "film": {"formula": "Cu2ZnSnS4", "space_group": "I-4", "lattice_lengths_A": [5.396, 5.396, 10.769], "face": "(100)", "cells_in_the_ending": 1, "outer_planes_before_relaxing": "S₂, Cu₂ZnSn at 1.4 Å, S₄ at 2.8 Å (the cut goes through a plane of S₄, and leaves it partly filled, with S₂)", "on_the_relaxed_bare_face": "each element's outermost atom lies at a depth of 0.0 Å for S, 1.2 Å for Sn, 1.4 Å for Zn and 1.6 Å for Cu", "note": "The lattice lengths are the unstrained crystal's, and the bare levels the strained film's.", "hse06_gap_eV": 1.33, "r2scan_rvv10_gap_without_spin_orbit_coupling_eV": 0.49, "spin_orbit_coupling_included": true, "bare_ionisation_energy_eV": 5.64, "bare_electron_affinity_eV": 4.31}, "fit": "1 cell of Cu₂ZnSnS₄(100) on 1 of SrSb₂O₆(10-12), with [010] along [1-210], in 56.0 Å² and 144 atoms; the film is strained by −1.5% and −2.0% in the plane and +2.4% along its normal", "values": {"valence_offset_eV": 2.82, "conduction_offset_eV": -0.71, "work_of_separation_J_per_m2": 0.8, "shortest_distance_across_A": 2.04, "interface_dipole_eV": -0.35, "alignment": "straddling (type I), with the lower conduction edge in Cu₂ZnSnS₄ and the higher valence edge in Cu₂ZnSnS₄"}, "standard_errors": {}, "definitions": {"valence_offset_eV": "The film's valence edge less the substrate's.", "conduction_offset_eV": "The film's conduction edge less the substrate's.", "work_of_separation_J_per_m2": "The energy to part the interface into two relaxed slabs, with the film still strained.", "shortest_distance_across_A": "The shortest distance between an atom of the substrate and one of the film.", "interface_dipole_eV": "How far joining raises the film's levels against the substrate's, from where a common vacuum level puts them."}, "search": ["the learned potential PET-MAD, with D3's dispersion, relaxed 64 placings of 2 pairs of endings, and has a work of separation of 0.65 J/m² for this one", "SrSb₂O₆ ends, before relaxing and in one cell of its face, in SbO, O at 0.5 Å, SrO₂ at 1.0 Å, SbO at 1.6 Å", "Cu₂ZnSnS₄ ends, before relaxing and in one cell of its face, in S₂, Cu₂ZnSn at 1.4 Å, S₄ at 2.8 Å (the cut goes through a plane of S₄, and leaves it partly filled, with S₂)"], "other_endings": ["in the same DFT with Cu₂ZnSnS₄ ending in another arrangement of the same planes, which ranks 0.08 J/m² behind: valence offset +3.28 eV, conduction offset −0.25 eV, dipole +1.01 eV and work of separation 0.72 J/m², with a bare ionisation energy of 6.54 eV for Cu₂ZnSnS₄ and Cu–O nearest across (its joined cell's furthest atom, of O, moved 2.40 Å; less sure, for a rearranged joined cell)"], "bonding": "shortest distance across 2.04 Å (Sn–O, the film's atom first); contacts within 1.17 times their covalent radii and 0.7 Å of both atoms' shortest: Sn–O 3.6 per nm² at 2.04–2.06 Å, Cu–Sb 1.8 per nm² at 2.49 Å, S–Sr 3.6 per nm² at 2.94–3.05 Å, Zn–Sr 1.8 per nm² at 3.61 Å", "structure": {"cell_A": [[5.286, 0.0, 0.0], [0.0, 10.603, 0.0], [0.0, 0.0, 57.6]], "symbols": "O Sb O O Sr O O Sb O O Sb O O Sr O O Sb O O Sb O O Sr O O Sb O O Sb O O Sr O O Sb O O Sb O O Sr O O Sb O O Sb O O Sr O O Sb O O Sb O O Sr O O Sb O O Sb O O Sr O O Sb O S S Cu Cu Zn Sn S S S S Cu Cu Zn Sn S S S S Cu Cu Zn Sn S S S S Cu Cu Zn Sn S S S S Cu Cu Zn Sn S S S S Cu Cu Zn Sn S S S S Cu Cu Zn Sn S S S S Cu Cu Zn Sn S S S S Cu Cu Zn Sn S S", "substrate_atoms": 72, "positions_from_the_learned_potential_A": [[3.18, 9.72, 6.91], [2.91, 7.9, 7.57], [2.02, 6.42, 6.9], [1.01, 0.94, 7.71], [2.6, 4.29, 8.02], [4.48, 7.19, 8.24], [3.61, 1.9, 8.27], [2.61, 0.16, 8.54], [1.99, 8.86, 9.01], [0.6, 3.42, 9.17], [5.28, 1.49, 9.31], [4.27, 10.4, 9.6], [3.61, 4.82, 10.14], [5.27, 8.17, 10.26], [1.64, 0.8, 10.21], [1.0, 5.81, 10.67], [5.28, 4.1, 10.96], [4.62, 2.24, 11.07], [3.29, 7.29, 11.57], [2.63, 5.42, 11.76], [1.64, 3.71, 12.02], [1.0, 8.79, 12.43], [2.64, 1.44, 12.52], [4.29, 4.69, 12.61], [3.64, 9.76, 13.0], [2.64, 8.06, 13.29], [1.99, 6.18, 13.48], [0.65, 0.65, 13.87], [0.0, 9.38, 14.06], [4.29, 7.67, 14.35], [3.64, 2.14, 14.74], [-0.0, 5.39, 14.83], [1.65, 8.65, 14.91], [1.0, 3.11, 15.31], [5.29, 1.41, 15.6], [4.64, 10.14, 15.78], [3.29, 4.6, 16.18], [2.64, 2.73, 16.37], [1.65, 1.02, 16.66], [1.0, 6.09, 17.05], [2.64, 9.35, 17.14], [4.29, 2.0, 17.22], [3.64, 7.07, 17.62], [2.64, 5.36, 17.91], [1.99, 3.49, 18.09], [0.65, 8.56, 18.49], [0.0, 6.68, 18.68], [4.29, 4.98, 18.96], [3.64, 10.05, 19.36], [-0.0, 2.7, 19.45], [1.64, 5.94, 19.53], [1.0, 0.44, 19.96], [0.01, 9.31, 20.2], [4.64, 7.44, 20.41], [3.35, 1.92, 20.9], [2.65, 0.05, 20.99], [1.63, 8.95, 21.32], [1.05, 3.4, 21.77], [2.63, 6.58, 21.69], [4.29, 9.87, 21.83], [3.7, 4.37, 22.43], [2.69, 2.66, 22.66], [2.06, 0.76, 22.77], [0.58, 5.92, 23.04], [0.08, 3.96, 23.43], [4.36, 2.26, 23.72], [3.23, 7.27, 23.95], [0.05, 10.52, 23.89], [1.71, 3.27, 24.27], [0.52, 8.29, 25.19], [4.93, 6.79, 24.5], [4.87, 4.97, 25.24], [2.06, 9.58, 50.58], [3.57, 0.46, 50.7], [5.06, 5.52, 48.69], [3.17, 1.88, 49.09], [0.1, 10.34, 49.28], [3.31, 7.53, 49.46], [3.91, 3.77, 48.09], [1.41, 1.13, 47.94], [1.47, 6.63, 47.94], [4.15, 9.13, 47.76], [2.72, 10.44, 46.6], [0.14, 7.78, 46.47], [2.67, 5.19, 46.6], [0.06, 2.51, 46.52], [1.39, 9.19, 45.21], [4.13, 6.39, 45.21], [3.94, 1.13, 45.12], [1.46, 3.89, 45.1], [0.09, 5.14, 43.78], [2.73, 2.5, 43.79], [0.09, 10.46, 43.78], [2.74, 7.8, 43.79], [4.01, 3.88, 42.47], [1.5, 1.12, 42.44], [1.33, 6.43, 42.36], [4.11, 9.18, 42.33], [2.74, 10.44, 41.02], [0.09, 7.81, 41.02], [2.73, 5.16, 41.02], [0.09, 2.5, 41.02], [1.36, 9.18, 39.71], [4.14, 6.42, 39.68], [3.97, 1.13, 39.6], [1.46, 3.88, 39.57], [0.09, 5.14, 38.26], [2.73, 2.5, 38.26], [0.09, 10.46, 38.26], [2.74, 7.8, 38.26], [4.01, 3.88, 36.94], [1.5, 1.12, 36.92], [1.33, 6.43, 36.84], [4.11, 9.18, 36.8], [2.74, 10.44, 35.49], [0.09, 7.81, 35.49], [2.73, 5.16, 35.49], [0.09, 2.5, 35.5], [1.36, 9.18, 34.18], [4.14, 6.42, 34.15], [3.97, 1.13, 34.07], [1.46, 3.88, 34.04], [0.09, 5.14, 32.73], [2.73, 2.5, 32.73], [0.09, 10.46, 32.73], [2.74, 7.8, 32.73], [3.97, 3.92, 31.42], [1.53, 1.12, 31.41], [1.36, 6.38, 31.31], [4.1, 9.16, 31.3], [2.7, 10.37, 29.93], [5.28, 7.7, 30.02], [2.84, 5.25, 29.85], [0.16, 2.58, 30.04], [1.33, 9.01, 28.77], [4.11, 6.55, 28.47], [4.06, 1.15, 28.72], [1.45, 3.92, 28.44], [0.18, 5.33, 27.21], [2.39, 2.12, 27.65], [0.03, 10.3, 27.44], [2.09, 7.45, 26.93], [1.86, 0.64, 26.15], [3.34, 9.74, 26.08]], "relaxed_positions_A": [[3.18, 9.72, 6.91], [2.91, 7.9, 7.57], [2.02, 6.42, 6.9], [1.01, 0.94, 7.71], [2.6, 4.29, 8.02], [4.48, 7.19, 8.24], [3.61, 1.9, 8.27], [2.61, 0.16, 8.54], [1.99, 8.86, 9.01], [0.6, 3.42, 9.17], [5.28, 1.49, 9.31], [4.27, 10.4, 9.6], [3.61, 4.82, 10.14], [5.27, 8.17, 10.26], [1.64, 0.8, 10.21], [1.0, 5.81, 10.67], [5.28, 4.1, 10.96], [4.62, 2.24, 11.07], [3.29, 7.29, 11.57], [2.63, 5.42, 11.76], [1.64, 3.71, 12.02], [1.0, 8.79, 12.43], [2.64, 1.44, 12.52], [4.29, 4.69, 12.61], [3.64, 9.76, 13.0], [2.64, 8.06, 13.29], [1.99, 6.18, 13.48], [0.65, 0.65, 13.87], [0.0, 9.38, 14.06], [4.29, 7.67, 14.35], [3.64, 2.14, 14.74], [0.0, 5.39, 14.83], [1.65, 8.65, 14.91], [1.0, 3.11, 15.31], [5.29, 1.41, 15.6], [4.64, 10.14, 15.78], [3.29, 4.6, 16.18], [2.64, 2.73, 16.37], [1.65, 1.02, 16.66], [1.0, 6.09, 17.05], [2.64, 9.35, 17.14], [4.29, 2.0, 17.22], [3.64, 7.07, 17.62], [2.64, 5.36, 17.91], [1.99, 3.49, 18.09], [0.65, 8.56, 18.49], [0.0, 6.68, 18.68], [4.29, 4.98, 18.96], [3.64, 10.05, 19.36], [0.0, 2.7, 19.45], [1.66, 5.98, 19.54], [0.97, 0.39, 19.91], [-0.02, 9.29, 20.21], [4.62, 7.42, 20.4], [3.27, 1.91, 20.73], [2.63, 0.05, 20.95], [1.6, 8.96, 21.34], [1.08, 3.51, 21.64], [2.61, 6.58, 21.87], [4.23, 9.82, 21.81], [3.74, 4.38, 22.2], [2.71, 2.7, 22.5], [2.03, 0.81, 22.66], [0.61, 5.94, 23.32], [0.06, 3.94, 23.33], [4.4, 2.16, 23.39], [3.56, 7.19, 24.89], [0.21, 10.37, 23.77], [1.74, 3.27, 24.1], [0.92, 8.31, 25.07], [5.32, 6.38, 25.18], [4.59, 4.5, 25.03], [1.97, 9.79, 50.47], [3.49, 0.67, 50.59], [4.98, 5.73, 48.57], [3.09, 2.1, 48.97], [0.02, 10.55, 49.17], [3.23, 7.75, 49.34], [3.83, 3.98, 47.98], [1.33, 1.34, 47.83], [1.39, 6.84, 47.82], [4.07, 9.34, 47.64], [2.64, 10.66, 46.49], [0.06, 7.99, 46.36], [2.59, 5.4, 46.49], [-0.02, 2.72, 46.4], [1.31, 9.41, 45.1], [4.05, 6.6, 45.1], [3.86, 1.34, 45.0], [1.38, 4.1, 44.99], [0.01, 5.35, 43.67], [2.65, 2.72, 43.67], [0.01, 10.68, 43.67], [2.65, 8.01, 43.67], [3.93, 4.09, 42.36], [1.42, 1.33, 42.33], [1.25, 6.64, 42.25], [4.02, 9.39, 42.22], [2.66, 10.65, 40.91], [0.01, 8.02, 40.91], [2.65, 5.37, 40.9], [0.01, 2.71, 40.91], [1.28, 9.39, 39.59], [4.06, 6.63, 39.56], [3.89, 1.34, 39.48], [1.38, 4.09, 39.45], [0.01, 5.35, 38.14], [2.65, 2.72, 38.14], [0.01, 10.68, 38.14], [2.65, 8.01, 38.14], [3.93, 4.09, 36.83], [1.42, 1.33, 36.8], [1.25, 6.64, 36.72], [4.02, 9.39, 36.69], [2.66, 10.65, 35.38], [0.01, 8.02, 35.38], [2.65, 5.37, 35.38], [0.01, 2.71, 35.38], [1.28, 9.39, 34.07], [4.06, 6.63, 34.04], [3.89, 1.34, 33.96], [1.38, 4.09, 33.93], [0.01, 5.35, 32.61], [2.65, 2.72, 32.62], [0.01, 10.68, 32.61], [2.65, 8.01, 32.62], [3.89, 4.15, 31.33], [1.48, 1.28, 31.28], [1.21, 6.65, 31.19], [4.05, 9.34, 31.15], [2.62, 10.51, 29.79], [5.24, 7.93, 29.74], [2.7, 5.5, 29.83], [0.09, 2.8, 30.01], [1.34, 9.18, 28.47], [3.81, 6.82, 28.34], [4.02, 1.37, 28.65], [1.43, 4.12, 28.44], [0.27, 5.76, 27.58], [2.44, 2.43, 27.51], [0.18, 10.75, 27.36], [2.42, 7.98, 26.41], [1.93, 1.03, 25.95], [3.5, 10.22, 25.92]], "largest_force_eV_per_A": 0.075}, "notes_on_the_results": {"known_limit": "Our DFT code often warns that a k-mesh, which is shifted off Γ, lacks the crystal's symmetry. For 107 bulk crystals with that warning, the HSE06 gaps were within 0.1 eV of VASP's. Its effect on the slabs is untested. ", "warnings": ["Cu₂ZnSnS₄'s bare levels, and so the dipole, are those of its partly filled plane, and may be far from a real surface's. So may the line-up, where the crystals hardly bond."]}, "run_times": ["structure search with the learned potential PET-MAD and D3 (144 atoms): 476 s on 16 vCPUs (AMD EPYC).", "r²SCAN+rVV10 potentials and edges of a bulk crystal in our DFT code, 2 runs (8 to 9 atoms): 5 to 14 s each on 16 vCPUs (AMD EPYC).", "HSE06 band edges of a bulk crystal in our DFT code, 2 runs (8 to 9 atoms): 9 to 19 s each on 16 vCPUs (AMD EPYC).", "r²SCAN+rVV10 relaxation of a slab in our DFT code, 5 runs (72 to 144 atoms): 67 to 675 s each on 16 vCPUs (AMD EPYC).", "r²SCAN+rVV10 single point of a slab in our DFT code, 5 runs (72 to 144 atoms): 32 to 217 s each on 16 vCPUs (AMD EPYC, Intel Xeon)."]}